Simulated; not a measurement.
{"series": "Diffusion of Si in place of Ti, with one Ti vacancy, along grain boundaries of TiN (rock salt)", "what_changes": "the boundary", "about": "These values are gathered from the members' own records, and the series may have further members that aren't given here. A pair of members is compared in the methods that have both. The methods disagree on it if two put it in opposite orders, each by more than any stated margin, and it's otherwise too close to tell if one is within that margin. Signs are counted likewise. A percentage is null where the mean size is within the margin. Agreement between methods doesn't show that they're right.", "quantities": [{"quantity": "migration barrier in the easiest direction, in eV", "methods_and_checks": ["r²SCAN forms and saddles in the DFT code, from a learned potential's search, with the other methods as single points on those structures, scaled to their own lattices. They're at 0 K, with one defect in a small periodic cell. Each migration barrier counts from the lowest state in its own cell, so a boundary that binds the mover can have a higher one than the crystal and still carry more. A migration barrier leaves out the cost of forming the defect. No antisites were sought. Too few measurements could be compared to pass or fail our migration barriers in conducting compounds. The mean error of r²SCAN was 1.56 eV for 3 loosely measured activation energies of guests in films of TiN (205% of their size, with all of ours too high). Such measurements disagree widely, and a film may have open gaps between its grains."], "members": [{"member": "Σ3 (111)[1-10] symmetric tilt boundary", "r²SCAN": 3.53, "PBEsol": 3.76, "RPBE": 3.16}, {"member": "Σ5 (210)[001] symmetric tilt boundary", "note": "For Si in place of Ti, with one Ti vacancy, at the boundary: the final single point at its highest point along [001] is magnetic, which lowers it by 0.08 eV in r²SCAN, and it wasn't relaxed in that state.", "r²SCAN": 3.0, "PBEsol": 3.42, "RPBE": 3.03}, {"member": "Σ5 (310)[001] symmetric tilt boundary", "r²SCAN": 3.1, "PBEsol": 3.09, "RPBE": 2.89}, {"member": "Σ13 (320)[001] symmetric tilt boundary", "r²SCAN": 2.4, "PBEsol": 2.19, "RPBE": 2.24}, {"member": "Σ17 (410)[001] symmetric tilt boundary", "r²SCAN": 2.56, "PBEsol": 2.98, "RPBE": 2.48}, {"member": "Σ13 (510)[001] symmetric tilt boundary", "note": "For Si in place of Ti, with one Ti vacancy, at the boundary: the final single point at its highest point along [001] is magnetic, which lowers it by 0.20 eV in r²SCAN and 0.09 eV in RPBE, and it wasn't relaxed in that state.", "r²SCAN": 2.0, "PBEsol": 2.44, "RPBE": 2.2}, {"member": "Σ5 (001) twist boundary", "r²SCAN": 2.22, "PBEsol": 2.1, "RPBE": 2.14}, {"member": "Σ3 (112)[1-10] symmetric tilt boundary", "r²SCAN": 2.93, "PBEsol": 2.83, "RPBE": 2.48}, {"member": "Σ9 (221)[1-10] symmetric tilt boundary", "r²SCAN": 2.66, "PBEsol": 2.76, "RPBE": 2.44}, {"member": "Σ7 (321)[-111] symmetric tilt boundary", "r²SCAN": 3.4, "PBEsol": 3.66, "RPBE": 3.26}, {"member": "Σ11 (113)[1-10] symmetric tilt boundary", "r²SCAN": 2.62, "PBEsol": 2.84, "RPBE": 2.44}], "agreement": {"margin": 0.05, "all methods": {"on_each_member's_sign": {"agree": 11, "disagree": 0}, "on_each_pair's_order": {"agree": 45, "disagree": 7, "too_close_to_tell": 3}}, "PBEsol against r²SCAN": {"on_each_member's_sign": {"agree": 11, "disagree": 0}, "on_each_pair's_order": {"agree": 47, "disagree": 6, "too_close_to_tell": 2}, "mean_difference": 0.15, "mean_absolute_difference_as_percent_of_the_mean_size": 8.3, "mean_absolute_difference_in_changes_between_members_as_percent_of_their_mean_size": 48.8}, "RPBE against r²SCAN": {"on_each_member's_sign": {"agree": 11, "disagree": 0}, "on_each_pair's_order": {"agree": 45, "disagree": 3, "too_close_to_tell": 7}, "mean_difference": -0.151, "mean_absolute_difference_as_percent_of_the_mean_size": 7.0, "mean_absolute_difference_in_changes_between_members_as_percent_of_their_mean_size": 35.6}}}, {"quantity": "segregation energy of the lowest state, in eV (negative where it's bound)", "methods_and_checks": ["r²SCAN forms and saddles in the DFT code, from a learned potential's search, with the other methods as single points on those structures, scaled to their own lattices. They're at 0 K, with one defect in a small periodic cell. Each migration barrier counts from the lowest state in its own cell, so a boundary that binds the mover can have a higher one than the crystal and still carry more. A migration barrier leaves out the cost of forming the defect. No antisites were sought. Too few measurements could be compared to pass or fail our migration barriers in conducting compounds. The mean error of r²SCAN was 1.56 eV for 3 loosely measured activation energies of guests in films of TiN (205% of their size, with all of ours too high). Such measurements disagree widely, and a film may have open gaps between its grains."], "members": [{"member": "Σ3 (111)[1-10] symmetric tilt boundary", "r²SCAN": 0.13, "PBEsol": 0.07, "RPBE": 0.11}, {"member": "Σ5 (210)[001] symmetric tilt boundary", "note": "For Si in place of Ti, with one Ti vacancy, at the boundary: the final single point at its highest point along [001] is magnetic, which lowers it by 0.08 eV in r²SCAN, and it wasn't relaxed in that state.", "r²SCAN": -1.24, "PBEsol": -1.09, "RPBE": -1.1}, {"member": "Σ5 (310)[001] symmetric tilt boundary", "r²SCAN": -1.24, "PBEsol": -0.87, "RPBE": -1.15}, {"member": "Σ13 (320)[001] symmetric tilt boundary", "r²SCAN": -1.52, "PBEsol": -1.09, "RPBE": -1.25}, {"member": "Σ17 (410)[001] symmetric tilt boundary", "r²SCAN": -1.1, "PBEsol": -0.9, "RPBE": -0.95}, {"member": "Σ13 (510)[001] symmetric tilt boundary", "note": "For Si in place of Ti, with one Ti vacancy, at the boundary: the final single point at its highest point along [001] is magnetic, which lowers it by 0.20 eV in r²SCAN and 0.09 eV in RPBE, and it wasn't relaxed in that state.", "r²SCAN": -1.37, "PBEsol": -1.2, "RPBE": -1.1}, {"member": "Σ5 (001) twist boundary", "r²SCAN": -2.23, "PBEsol": -2.08, "RPBE": -2.0}, {"member": "Σ3 (112)[1-10] symmetric tilt boundary", "r²SCAN": -1.5, "PBEsol": -1.28, "RPBE": -1.26}, {"member": "Σ9 (221)[1-10] symmetric tilt boundary", "r²SCAN": -2.12, "PBEsol": -1.87, "RPBE": -1.84}, {"member": "Σ7 (321)[-111] symmetric tilt boundary", "r²SCAN": -1.74, "PBEsol": -1.53, "RPBE": -1.63}, {"member": "Σ11 (113)[1-10] symmetric tilt boundary", "r²SCAN": -2.25, "PBEsol": -2.06, "RPBE": -2.0}], "agreement": {"margin": 0.05, "all methods": {"on_each_member's_sign": {"agree": 11, "disagree": 0}, "on_each_pair's_order": {"agree": 47, "disagree": 1, "too_close_to_tell": 7}}, "PBEsol against r²SCAN": {"on_each_member's_sign": {"agree": 11, "disagree": 0}, "on_each_pair's_order": {"agree": 49, "disagree": 1, "too_close_to_tell": 5}, "mean_difference": 0.207, "mean_absolute_difference_as_percent_of_the_mean_size": 14.6, "mean_absolute_difference_in_changes_between_members_as_percent_of_their_mean_size": 18.6}, "RPBE against r²SCAN": {"on_each_member's_sign": {"agree": 11, "disagree": 0}, "on_each_pair's_order": {"agree": 50, "disagree": 0, "too_close_to_tell": 5}, "mean_difference": 0.183, "mean_absolute_difference_as_percent_of_the_mean_size": 12.5, "mean_absolute_difference_in_changes_between_members_as_percent_of_their_mean_size": 14.9}}}, {"quantity": "migration barrier in the easiest direction less the perfect crystal's, in eV", "methods_and_checks": ["r²SCAN forms and saddles in the DFT code, from a learned potential's search, with the other methods as single points on those structures, scaled to their own lattices. They're at 0 K, with one defect in a small periodic cell. Each migration barrier counts from the lowest state in its own cell, so a boundary that binds the mover can have a higher one than the crystal and still carry more. A migration barrier leaves out the cost of forming the defect. No antisites were sought. Too few measurements could be compared to pass or fail our migration barriers in conducting compounds. The mean error of r²SCAN was 1.56 eV for 3 loosely measured activation energies of guests in films of TiN (205% of their size, with all of ours too high). Such measurements disagree widely, and a film may have open gaps between its grains."], "members": [{"member": "Σ3 (111)[1-10] symmetric tilt boundary", "r²SCAN": -0.17, "PBEsol": -0.21, "RPBE": -0.15}, {"member": "Σ5 (210)[001] symmetric tilt boundary", "note": "For Si in place of Ti, with one Ti vacancy, at the boundary: the final single point at its highest point along [001] is magnetic, which lowers it by 0.08 eV in r²SCAN, and it wasn't relaxed in that state.", "r²SCAN": -0.7, "PBEsol": -0.55, "RPBE": -0.28}, {"member": "Σ5 (310)[001] symmetric tilt boundary", "r²SCAN": -0.61, "PBEsol": -0.88, "RPBE": -0.43}, {"member": "Σ13 (320)[001] symmetric tilt boundary", "r²SCAN": -1.31, "PBEsol": -1.78, "RPBE": -1.08}, {"member": "Σ17 (410)[001] symmetric tilt boundary", "r²SCAN": -1.14, "PBEsol": -0.98, "RPBE": -0.84}, {"member": "Σ13 (510)[001] symmetric tilt boundary", "note": "For Si in place of Ti, with one Ti vacancy, at the boundary: the final single point at its highest point along [001] is magnetic, which lowers it by 0.20 eV in r²SCAN and 0.09 eV in RPBE, and it wasn't relaxed in that state.", "r²SCAN": -1.7, "PBEsol": -1.53, "RPBE": -1.12}, {"member": "Σ5 (001) twist boundary", "r²SCAN": -1.49, "PBEsol": -1.87, "RPBE": -1.18}, {"member": "Σ3 (112)[1-10] symmetric tilt boundary", "r²SCAN": -0.78, "PBEsol": -1.14, "RPBE": -0.83}, {"member": "Σ9 (221)[1-10] symmetric tilt boundary", "r²SCAN": -1.04, "PBEsol": -1.21, "RPBE": -0.88}, {"member": "Σ7 (321)[-111] symmetric tilt boundary", "r²SCAN": -0.31, "PBEsol": -0.31, "RPBE": -0.05}, {"member": "Σ11 (113)[1-10] symmetric tilt boundary", "r²SCAN": -1.09, "PBEsol": -1.13, "RPBE": -0.88}], "agreement": {"margin": 0.05, "all methods": {"on_each_member's_sign": {"agree": 10, "disagree": 0, "too_close_to_tell": 1}, "on_each_pair's_order": {"agree": 45, "disagree": 6, "too_close_to_tell": 4}}, "PBEsol against r²SCAN": {"on_each_member's_sign": {"agree": 11, "disagree": 0}, "on_each_pair's_order": {"agree": 47, "disagree": 5, "too_close_to_tell": 3}, "mean_difference": -0.114, "mean_absolute_difference_as_percent_of_the_mean_size": 21.4, "mean_absolute_difference_in_changes_between_members_as_percent_of_their_mean_size": 48.3}, "RPBE against r²SCAN": {"on_each_member's_sign": {"agree": 10, "disagree": 0, "too_close_to_tell": 1}, "on_each_pair's_order": {"agree": 45, "disagree": 3, "too_close_to_tell": 7}, "mean_difference": 0.238, "mean_absolute_difference_as_percent_of_the_mean_size": 26.3, "mean_absolute_difference_in_changes_between_members_as_percent_of_their_mean_size": 35.1}}}, {"quantity": "activation energy of that mover's dilute flux in the easiest direction less the perfect crystal's, in eV (with the segregation energy counted)", "methods_and_checks": ["r²SCAN forms and saddles in the DFT code, from a learned potential's search, with the other methods as single points on those structures, scaled to their own lattices. They're at 0 K, with one defect in a small periodic cell. Each migration barrier counts from the lowest state in its own cell, so a boundary that binds the mover can have a higher one than the crystal and still carry more. A migration barrier leaves out the cost of forming the defect. No antisites were sought. Too few measurements could be compared to pass or fail our migration barriers in conducting compounds. The mean error of r²SCAN was 1.56 eV for 3 loosely measured activation energies of guests in films of TiN (205% of their size, with all of ours too high). Such measurements disagree widely, and a film may have open gaps between its grains."], "members": [{"member": "Σ3 (111)[1-10] symmetric tilt boundary", "r²SCAN": -0.04, "PBEsol": -0.14, "RPBE": -0.05}, {"member": "Σ5 (210)[001] symmetric tilt boundary", "note": "For Si in place of Ti, with one Ti vacancy, at the boundary: the final single point at its highest point along [001] is magnetic, which lowers it by 0.08 eV in r²SCAN, and it wasn't relaxed in that state.", "r²SCAN": -1.94, "PBEsol": -1.64, "RPBE": -1.38}, {"member": "Σ5 (310)[001] symmetric tilt boundary", "r²SCAN": -1.84, "PBEsol": -1.75, "RPBE": -1.58}, {"member": "Σ13 (320)[001] symmetric tilt boundary", "r²SCAN": -2.82, "PBEsol": -2.87, "RPBE": -2.33}, {"member": "Σ17 (410)[001] symmetric tilt boundary", "r²SCAN": -2.24, "PBEsol": -1.89, "RPBE": -1.79}, {"member": "Σ13 (510)[001] symmetric tilt boundary", "note": "For Si in place of Ti, with one Ti vacancy, at the boundary: the final single point at its highest point along [001] is magnetic, which lowers it by 0.20 eV in r²SCAN and 0.09 eV in RPBE, and it wasn't relaxed in that state.", "r²SCAN": -3.07, "PBEsol": -2.73, "RPBE": -2.22}, {"member": "Σ5 (001) twist boundary", "r²SCAN": -3.72, "PBEsol": -3.95, "RPBE": -3.18}, {"member": "Σ3 (112)[1-10] symmetric tilt boundary", "r²SCAN": -2.27, "PBEsol": -2.42, "RPBE": -2.1}, {"member": "Σ9 (221)[1-10] symmetric tilt boundary", "r²SCAN": -3.16, "PBEsol": -3.07, "RPBE": -2.73}, {"member": "Σ7 (321)[-111] symmetric tilt boundary", "r²SCAN": -2.05, "PBEsol": -1.84, "RPBE": -1.68}, {"member": "Σ11 (113)[1-10] symmetric tilt boundary", "r²SCAN": -3.34, "PBEsol": -3.19, "RPBE": -2.88}], "agreement": {"margin": 0.05, "all methods": {"on_each_member's_sign": {"agree": 10, "disagree": 0, "too_close_to_tell": 1}, "on_each_pair's_order": {"agree": 51, "disagree": 2, "too_close_to_tell": 2}}, "PBEsol against r²SCAN": {"on_each_member's_sign": {"agree": 10, "disagree": 0, "too_close_to_tell": 1}, "on_each_pair's_order": {"agree": 51, "disagree": 2, "too_close_to_tell": 2}, "mean_difference": 0.0909, "mean_absolute_difference_as_percent_of_the_mean_size": 7.8, "mean_absolute_difference_in_changes_between_members_as_percent_of_their_mean_size": 21.6}, "RPBE against r²SCAN": {"on_each_member's_sign": {"agree": 10, "disagree": 0, "too_close_to_tell": 1}, "on_each_pair's_order": {"agree": 52, "disagree": 2, "too_close_to_tell": 1}, "mean_difference": 0.415, "mean_absolute_difference_as_percent_of_the_mean_size": 17.3, "mean_absolute_difference_in_changes_between_members_as_percent_of_their_mean_size": 22.7}}}]}